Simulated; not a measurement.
{"series": "Wet etching by OH⁻ with N(CH₃)₄⁺, with 3 further water molecules: Ge–H, with H or SiH₃ on the centre", "what_changes": "the number of SiH₃ groups on the centre", "about": "These values are gathered from the members' own records, and the series may have further members that aren't given here. A pair of members is compared in the methods that have both. The methods disagree on it if two put it in opposite orders, each by more than any stated margin, and it's otherwise too close to tell if one is within that margin. Signs are counted likewise. A percentage is null where the mean size is within the margin. Agreement between methods doesn't show that they're right.", "quantities": [{"quantity": "the free-energy barrier at 25 °C, in kJ/mol, as the largest rise from the separate reactants, their complex or an intermediate", "methods_and_checks": ["Each cluster is a free molecule, whose name gives the bond that breaks after a dash, or as atoms 1 and 2 of its SMILES, and one step's rate isn't a film's etch rate. The functionals' values are def2-TZVPD single points by PySCF 2.15.1, in SMD water unless another continuum is named, on B3LYP-D4's structures, which a learned potential proposed, and with B3LYP-D4's vibrations. Any CCSD(T) is Psi4 1.11's DLPNO, with MP2's correction to the basis limit and ωB97M-V's solvation. The separate reactants are the cluster alone, and the etchant with its waters, each at 1 mol/L but for water, which is pure. Every method's barrier is along the path whose top is the lowest found by ωB97M-V, though it may start from a minimum beside that path, and every method's highest free energy is on that same path, which needn't be the lowest by the other methods. These calculations missed their check against measurements. ωB97M-V's barriers are 13 kJ/mol (17%) off on average for molecules in water, and order 49 of 53 clearly different pairs rightly, but its differences are about as far off as the measured ones are large. Against films' etch rates it's 27 kJ/mol (30%) off for Si, Ge and their compounds, and 44 (54%) too low for metals' oxides. It orders only 24 of 35 clear pairs of films rightly, and wrongly makes nitride faster than silica in dilute HF, and Ge slower than Si in H₂O₂.", "Water's own path also runs in such a bath, so a barrier above water's doesn't mean that this etchant slows the step.", "The etchant's parts start together, and the cost of bringing them together from a dilute bath is left out."], "members": [{"member": "GeH₃–H", "note": "Associative. Its zero leaves out the coming together of C₄H₁₂N⁺ and OH⁻ from a dilute bath, whose free energy is +6 kJ/mol by ωB97M-V at 1 mol/L, from three waters round each. Its record lists a doubt.", "ωB97M-V": 112.4, "PBE0-D3(BJ)": 114.2, "r²SCAN-D4": 114.7, "LC-ωPBE-D3(BJ)": 119.6, "ωB97M-V in C-PCM": 113.2}, {"member": "GeH₂(SiH₃)–H", "note": "Direct. Its zero leaves out the coming together of C₄H₁₂N⁺ and OH⁻ from a dilute bath, whose free energy is +6 kJ/mol by ωB97M-V at 1 mol/L, from three waters round each. Its record lists a doubt.", "ωB97M-V": 115.4, "PBE0-D3(BJ)": 118.7, "LC-ωPBE-D3(BJ)": 119.3, "ωB97M-V in C-PCM": 126.3}, {"member": "GeH(SiH₃)₂–H", "note": "Direct. Its zero leaves out the coming together of C₄H₁₂N⁺ and OH⁻ from a dilute bath, whose free energy is +6 kJ/mol by ωB97M-V at 1 mol/L, from three waters round each. Its record lists a doubt.", "ωB97M-V": 124.4, "PBE0-D3(BJ)": 130.6, "LC-ωPBE-D3(BJ)": 130.9, "ωB97M-V in C-PCM": 128.0}, {"member": "Ge(SiH₃)₃–H", "note": "Direct. Its zero leaves out the coming together of C₄H₁₂N⁺ and OH⁻ from a dilute bath, whose free energy is +6 kJ/mol by ωB97M-V at 1 mol/L, from three waters round each. Its record lists a doubt.", "ωB97M-V": 117.5, "PBE0-D3(BJ)": 121.8, "r²SCAN-D4": 120.5, "LC-ωPBE-D3(BJ)": 126.5, "ωB97M-V in C-PCM": 120.3}]}, {"quantity": "the path's highest free energy above the separate reactants at 25 °C, in kJ/mol", "methods_and_checks": ["Each cluster is a free molecule, whose name gives the bond that breaks after a dash, or as atoms 1 and 2 of its SMILES, and one step's rate isn't a film's etch rate. The functionals' values are def2-TZVPD single points by PySCF 2.15.1, in SMD water unless another continuum is named, on B3LYP-D4's structures, which a learned potential proposed, and with B3LYP-D4's vibrations. Any CCSD(T) is Psi4 1.11's DLPNO, with MP2's correction to the basis limit and ωB97M-V's solvation. The separate reactants are the cluster alone, and the etchant with its waters, each at 1 mol/L but for water, which is pure. Every method's barrier is along the path whose top is the lowest found by ωB97M-V, though it may start from a minimum beside that path, and every method's highest free energy is on that same path, which needn't be the lowest by the other methods. These calculations missed their check against measurements. ωB97M-V's barriers are 13 kJ/mol (17%) off on average for molecules in water, and order 49 of 53 clearly different pairs rightly, but its differences are about as far off as the measured ones are large. Against films' etch rates it's 27 kJ/mol (30%) off for Si, Ge and their compounds, and 44 (54%) too low for metals' oxides. It orders only 24 of 35 clear pairs of films rightly, and wrongly makes nitride faster than silica in dilute HF, and Ge slower than Si in H₂O₂.", "Water's own path also runs in such a bath, so a barrier above water's doesn't mean that this etchant slows the step.", "The etchant's parts start together, and the cost of bringing them together from a dilute bath is left out."], "members": [{"member": "GeH₃–H", "ωB97M-V": 112.4, "PBE0-D3(BJ)": 114.2, "r²SCAN-D4": 114.7, "LC-ωPBE-D3(BJ)": 119.6, "ωB97M-V in C-PCM": 113.2}, {"member": "GeH₂(SiH₃)–H", "ωB97M-V": 115.4, "PBE0-D3(BJ)": 118.7, "LC-ωPBE-D3(BJ)": 119.3, "ωB97M-V in C-PCM": 126.3}, {"member": "GeH(SiH₃)₂–H", "ωB97M-V": 124.4, "PBE0-D3(BJ)": 130.6, "LC-ωPBE-D3(BJ)": 130.9, "ωB97M-V in C-PCM": 128.0}, {"member": "Ge(SiH₃)₃–H", "ωB97M-V": 117.5, "PBE0-D3(BJ)": 121.8, "r²SCAN-D4": 120.5, "LC-ωPBE-D3(BJ)": 126.5, "ωB97M-V in C-PCM": 120.3}]}]}